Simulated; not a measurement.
{"formula": "Y2Pt4In3Ge", "space_group": "P-4m2", "property": "plasma frequency and Fermi velocity", "method": {"name": "r²SCAN", "program": "The DFT code and BoltzTraP2 26.3.1", "known_error": "In our tests on 28 metals, its plasma frequencies missed the measured ones by 13% in the median and were mostly too high, most of all in the magnets Fe and FeSn, at 1.7 and 2.6 times the measured."}, "notes": ["BoltzTraP2 interpolated the bands from 654 irreducible k-points. The sums over the Fermi surface are at 300 K, without spin–orbit coupling. The plasma frequency is Drude's, unscreened. All electrons are taken to have one mean free path λ, which isn't calculated. Correlations that make electrons heavier are left out."], "caution": "The crystal's structure or ground state is in some doubt; see the notes after the results.", "structure": {"cell": {"a": 4.159, "c": 11.975}, "sites": [["Y", "2g", 0, 0.5, 0.2719], ["Pt", "1a", 0, 0, 0], ["Pt", "1b", 0.5, 0.5, 0], ["Pt", "2g", 0, 0.5, 0.6433], ["In", "1c", 0.5, 0.5, 0.5], ["In", "2g", 0, 0.5, 0.8614], ["Ge", "1d", 0, 0, 0.5]], "relaxed_in": "r²SCAN", "starting_structure": "a guess, made by putting other elements into a known structure and scaling its cell"}, "values": {"plasma_frequency_eV": 3.81, "rms_fermi_velocity_1e5_m_per_s": 6.21, "resistivity_times_mean_free_path_1e-16_ohm_m2": 21.8, "lowest_plasma_frequency_eV": 2.3, "highest_plasma_frequency_eV": 4.37, "resistivity_times_mean_free_path_along_best_axis_1e-16_ohm_m2": 16.4, "resistivity_times_mean_free_path_along_worst_axis_1e-16_ohm_m2": 65.9}, "ground_state": {"method": "r²SCAN", "program": "dft", "energy_above_hull_meV_per_atom": 203, "magnetic_order": "none"}, "notes_on_the_results": {"notes": ["The plasma frequency is 4.37 eV in the ab plane and 2.30 along c, with a root mean square of 3.81. On their own k-mesh, these sums have 0.30 states per eV and atom at the Fermi level.", "The resistivity times λ is 16.4 × 10⁻¹⁶ Ω m² in the ab plane and 65.9 along c, with a harmonic mean of 21.8.", "The remaining notes are on the crystal's structure and ground state.", "The crystal's relaxation moved far from the starting structure."]}, "run_times": {"this_property": ["r²SCAN single point with band energies (10 atoms, 256 k-points, bands at 50 k-points): 22 s on 4 vCPUs (AMD EPYC).", "r²SCAN single point with band energies, 6 runs (10 atoms, 256 k-points): from 10 s (bands at 105 k-points) to 36 s (bands at 320 k-points) on 16 vCPUs, summing to 2.5 min.", "BoltzTraP2, band interpolation and Boltzmann transport, 4 runs (10 atoms, 8 bands): from 6 s (50 irreducible k-points) to 8 s (654 irreducible k-points) on 4 vCPUs (AMD EPYC), summing to 27 s.", "Together these used 44 vCPU-minutes."]}}